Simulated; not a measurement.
{"formula": "Ba5Ga2Ge", "space_group": "I4/mcm", "property": "orbital make-up of the electronic states", "method": {"name": "r²SCAN, with Löwdin's projections of the states", "program": "our DFT code", "known_error": "In our tests on 61 crystals, our DFT code and VASP agreed within 0.05 eV on a centre and 1 point on a share nine times in ten, but another choice of orbitals often changes a share by 10 to 60% of itself, and typically moves a centre by 0.1 eV, or by 0.3 for an early metal's d and 0.7 for a metal's p."}, "notes": ["Our DFT code projects the states on free atoms' orbitals, made orthogonal by Löwdin's method, and our own script averages over energy, so counts and shares are approximate.", "A shell's centre is the mean energy of the middle 80% of its filled states, over all its element's atoms, and its marks are the means around their 10% and 90% points. Its count includes its share of the bonds, so a formally empty shell has one too.", "Energies are from the Fermi level, and states are counted down to −17 eV. A shell may have gaps between its marks, so its centre is a mean and needn't be a level. Weight in a distant band can pull a mark far out, and the centre too.", "Densities of states are of both spins, and are converged to about 5%, except beside narrow peaks and in dips. Those at the Fermi level are averaged over about 0.1 eV, so beside a steep edge they take in its tail.", "The rest of the states lies in shells that aren't named, such as most elements' outer s, or in no orbital, as between the atoms. Most metals' empty p shells aren't projected on, so their neighbours' counts and shares take in part of that weight.", "The empty d shell of Ba is projected on for the shares, and not for the counts.", "The d shell of Ba is wide enough to take in part of the neighbours' states, so its weight at the Fermi level can be too high.", "These states are calculated without spin–orbit coupling, which would split Ba 5p."], "caution": "The crystal's structure or ground state is in some doubt; see the notes after the results.", "values": {"filled_shells": {"Ba 5p": {"electrons_per_atom": 6.0, "centre_eV": -14.27, "lower_mark_eV": -14.8, "upper_mark_eV": -14.0}, "Ga 4s": {"electrons_per_atom": 1.5, "centre_eV": -5.65, "lower_mark_eV": -6.9, "upper_mark_eV": -3.6}, "Ga 4p": {"electrons_per_atom": 3.1, "centre_eV": -1.18, "lower_mark_eV": -5.6, "upper_mark_eV": -0.3}, "Ge 4s": {"electrons_per_atom": 1.8, "centre_eV": -7.22, "lower_mark_eV": -7.3, "upper_mark_eV": -7.0}, "Ge 4p": {"electrons_per_atom": 4.3, "centre_eV": -1.02, "lower_mark_eV": -1.7, "upper_mark_eV": -0.5}}, "states_at_the_fermi_level_per_eV_per_atom": 0.47, "mean_states_per_eV_per_atom_in_ranges_from_the_fermi_level": {"−1.5 to 0 eV": 0.92, "−0.3 to 0 eV": 0.57, "0 to 0.3 eV": 0.75, "0 to 1.5 eV": 0.98}, "shares_at_the_fermi_level_percent": {"Ba 5d": 55, "Ga 4p": 27, "Ge 4p": 4, "Ga 4s": 1, "the rest": 13}, "states_at_the_fermi_level_per_eV_per_atom_of_its_element": {"Ba 5d": 0.42, "Ga 4s": 0.018, "Ga 4p": 0.5, "Ge 4s": 0.008, "Ge 4p": 0.16}}, "structure": {"cell": {"a": 8.624, "c": 16.83}, "sites": [["Ba", "4c", 0, 0, 0], ["Ba", "16l", 0.1848, 0.6848, 0.1472], ["Ga", "8h", 0.3992, 0.8992, 0], ["Ge", "4a", 0, 0, 0.25]], "relaxed_in": "r²SCAN", "starting_structure": "a guess, made by putting other elements into a known structure and scaling its cell"}, "ground_state": {"method": "r²SCAN", "program": "our DFT code", "energy_above_hull_meV_per_atom": 32, "magnetic_order": "ferromagnetic", "kind_of_order_is_decided_in_this_method": false}, "notes_on_the_results": {"notes": ["Within 1.5 eV of the Fermi level the density of states, per eV and atom and averaged over about 0.1 eV, is highest (1.39) at +1.30 eV. Within 1.5 eV of the Fermi level it is lowest (0.47) at −0.10 eV.", "The remaining notes are on the crystal's structure and ground state.", "The magnetic order is undecided, since the lowest states are too close to rank with confidence. DFT often gives a metal weak moments that the real one lacks, so this one's may not be real."]}, "run_times": {"this_property": ["Our DFT code, r²SCAN single point with density of states, 2 runs (16 atoms, 5×5×5 k-mesh, 9×9×9 k-mesh for the density of states, spin-polarised): 1.9 to 2.1 min each on 16 vCPUs (AMD EPYC).", "Of these, the runs added for the analysis of the shells (methods run: r²SCAN) used 31 vCPU-minutes.", "Of these, the runs added for the analysis of the Fermi level (methods run: r²SCAN) used 34 vCPU-minutes.", "A calculation may also rest on runs that weren't added for it."]}}